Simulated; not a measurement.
{"series": "Pairs of La on a site of Hf with a defect on a site of Hf in zircon-type HfSiO4, at the charge 0", "what_changes": "the partner", "about": "These values are gathered from the members' own records, and the series may have further members that aren't given here. A pair of members is compared in the methods that have both. The methods disagree on it if two put it in opposite orders, each by more than any stated margin, and it's otherwise too close to tell if one is within that margin. Signs are counted likewise. A percentage is null where the mean size is within the margin. Agreement between methods doesn't show that they're right.", "quantities": [{"quantity": "the relaxation volume, in Å³", "methods_and_checks": ["Plane-wave PAW DFT, from supercells' stresses, with each method on its own lattice. Against measurements, and as a share of their mean size, HSE06 missed the volumes of 12 dopants in Si, Ge, GaAs and diamond by 20% on average, the pressure shifts of 16 levels in Si, Ge, GaAs and InP by 19%, and the traceless dipoles of 6 defects in Si and diamond by 26%, with every clear sign right. Most of those levels' shifts are largely the band's own. No other host was checked, and so no oxide or nitride."], "members": [{"member": "Ti on a site of Hf", "HSE06": 11.6, "DD-r²SCAN": 11.6, "r²SCAN": 12.0, "HSEsol": 10.8}, {"member": "Y on a site of Hf", "HSE06": 27.2, "DD-r²SCAN": 27.7, "HSEsol": 25.8}], "agreement": {"margin": 0.7, "all methods": {"on_each_member's_sign": {"agree": 2, "disagree": 0}, "on_each_pair's_order": {"agree": 1, "disagree": 0}}, "DD-r²SCAN against HSE06": {"on_each_member's_sign": {"agree": 2, "disagree": 0}, "on_each_pair's_order": {"agree": 1, "disagree": 0}, "mean_difference": 0.25, "mean_absolute_difference_as_percent_of_the_mean_size": 1.3, "mean_absolute_difference_in_changes_between_members_as_percent_of_their_mean_size": 3.2}, "HSEsol against HSE06": {"on_each_member's_sign": {"agree": 2, "disagree": 0}, "on_each_pair's_order": {"agree": 1, "disagree": 0}, "mean_difference": -1.1, "mean_absolute_difference_as_percent_of_the_mean_size": 5.7, "mean_absolute_difference_in_changes_between_members_as_percent_of_their_mean_size": 3.8}}}]}